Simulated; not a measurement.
{"formula": "La3AgSi2", "space_group": "Pnma", "property": "orbital make-up of the electronic states", "method": {"name": "r²SCAN, with Löwdin's projections of the states", "program": "our DFT code", "known_error": "In our tests on 61 crystals, our DFT code and VASP agreed within 0.05 eV on a centre and 1 point on a share nine times in ten, but another choice of orbitals often changes a share by 10 to 60% of itself, and typically moves a centre by 0.1 eV, or by 0.3 for an early metal's d and 0.7 for a metal's p."}, "notes": ["Our DFT code projects the states on free atoms' orbitals, made orthogonal by Löwdin's method, and our own script averages over energy, so counts and shares are approximate.", "A shell's centre is the mean energy of the middle 80% of its filled states, over all its element's atoms, and its marks are the means around their 10% and 90% points. Its count includes its share of the bonds, so a formally empty shell has one too.", "Energies are from the Fermi level, and states are counted down to −12 eV, or −17 for La 5d and Si 3p. A shell may have gaps between its marks, so its centre is a mean and needn't be a level. Weight in a distant band can pull a mark far out, and the centre too.", "Densities of states are of both spins, and are converged to about 5%, except beside narrow peaks and in dips. Those at the Fermi level are averaged over about 0.1 eV, so beside a steep edge they take in its tail.", "The rest of the states lies in shells that aren't named, such as most elements' outer s, or in no orbital, as between the atoms. Most metals' empty p shells aren't projected on, so their neighbours' counts and shares take in part of that weight.", "The d shell of La is wide enough to take in part of the neighbours' states, so its weight in the filled states and at the Fermi level can be too high.", "The f shell of La is empty in the free atom, so its count is mixed in from other states, and its weight in the filled states and at the Fermi level depends much on the projection.", "The remaining notes are on the crystal's structure and ground state.", "r²SCAN can give a metal moments that are too large, or that the real one lacks, and can choose the wrong order."], "values": {"filled_shells": {"La 5d": {"electrons_per_atom": 2.1, "centre_eV": -1.81, "lower_mark_eV": -6.0, "upper_mark_eV": -0.3}, "La 4f": {"electrons_per_atom": 0.1, "centre_eV": -1.34, "lower_mark_eV": -4.8, "upper_mark_eV": -0.3}, "Ag 4d": {"electrons_per_atom": 9.7, "centre_eV": -5.49, "lower_mark_eV": -6.2, "upper_mark_eV": -4.9}, "Si 3p": {"electrons_per_atom": 3.1, "centre_eV": -1.69, "lower_mark_eV": -3.8, "upper_mark_eV": -0.8}}, "states_at_the_fermi_level_per_eV_per_atom": 0.38, "mean_states_per_eV_per_atom_in_ranges_from_the_fermi_level": {"−1.5 to 0 eV": 0.81, "−0.3 to 0 eV": 0.46, "0 to 0.3 eV": 0.53, "0 to 1.5 eV": 0.81}, "shares_at_the_fermi_level_percent": {"La 5d": 70, "Si 3p": 11, "La 4f": 7, "Ag 4d": 2, "the rest": 10}, "states_at_the_fermi_level_per_eV_per_atom_of_its_element": {"La 5d": 0.54, "La 4f": 0.051, "Ag 4d": 0.037, "Si 3p": 0.13}}, "structure": {"cell": {"a": 12.249, "b": 4.448, "c": 12.178}, "sites": [["La", "4c", 0.0535, 0.25, 0.1236], ["La", "4c", 0.2014, 0.25, 0.8094], ["La", "4c", 0.3718, 0.25, 0.0656], ["Ag", "4c", 0.1284, 0.25, 0.3728], ["Si", "4c", 0.3105, 0.25, 0.4972], ["Si", "4c", 0.4768, 0.25, 0.8212]], "relaxed_in": "r²SCAN", "starting_structure": "a guess, made by putting other elements into a known structure and scaling its cell"}, "ground_state": {"method": "r²SCAN", "program": "our DFT code", "energy_above_hull_meV_per_atom": 34, "magnetic_order": "ferromagnetic"}, "notes_on_the_results": {"notes": ["Within 1.5 eV of the Fermi level the density of states, per eV and atom and averaged over about 0.1 eV, is highest (1.26) at −1.25 eV. It stays above half of that from −2.03 to −0.83 eV, which reaches beyond those 1.5 eV. Within 1.5 eV of the Fermi level it is lowest (0.38) at the Fermi level."]}, "run_times": {"this_property": ["Our DFT code, r²SCAN single point with density of states (24 atoms, 72 k-points, 540-point k-mesh for the density of states, spin-polarised): 16 min on 16 vCPUs (Intel Xeon)."]}}